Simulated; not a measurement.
{"formula": "Rb3GdSi2O7", "space_group": "P6_3/mmc", "property": "refractive index and optical absorption", "method": {"name": "r²SCAN by independent particles, moved to HSE06's gap, without excitons, local fields, phonons or spin–orbit coupling", "program": "dft", "known_error": "We have no test on magnets, and in our tests on 54 other crystals with direct gaps over 1.2 eV, it missed the refractive index measured below the gap by 3% on average."}, "notes": ["In a magnet one shift for all transitions is crude, and those within an ion's own shell, which colour many such crystals, are missing. r²SCAN misplaces the f levels of Gd, so the transitions from or to them are unreliable.", "The remaining notes are on the crystal's structure and ground state.", "The gap in r²SCAN is typically 20 to 30% too narrow, by our tests.", "r²SCAN can choose the wrong magnetic order, or give one to a crystal that really has none."], "caution": "The crystal's structure or ground state is in some doubt; see the notes after the results.", "structure": {"cell": {"a": 5.908, "c": 14.205}, "sites": [["Rb", "2b", 0, 0, 0.25], ["Rb", "4f", "1/3", "2/3", 0.596], ["Gd", "2a", 0, 0, 0], ["Si", "4f", "1/3", "2/3", 0.1327], ["O", "2c", "1/3", "2/3", 0.25], ["O", "12k", 0.1826, 0.3652, 0.0962]], "relaxed_in": "r²SCAN", "starting_structure": "a guess, made by putting other elements into another crystal's structure, and relaxing or resizing it with learned potentials"}, "values": {"refractive_index_at_long_wavelengths": 1.66, "electronic_permittivity": 2.75, "refractive_index_at_589_nm": 1.67, "birefringence_at_long_wavelengths": 0.001, "birefringence_at_589_nm": 0.001, "abbe_number": 58, "onset_of_direct_absorption_at_1_per_μm_eV": 6.04, "onset_above_band_gap_eV": 0.77, "onset_of_direct_absorption_at_10_per_μm_eV": 7.09, "direct_absorption_at_589_nm_per_μm": 0, "efficiency_of_an_ideal_solar_cell_0.5_μm_thick_by_direct_absorption_percent": 0.0}, "ground_state": {"method": "r²SCAN", "program": "dft", "energy_above_hull_meV_per_atom": 0, "magnetic_order": "ferromagnetic", "kind_of_order_is_decided_in_this_method": false}, "notes_on_the_results": {"notes": ["Every transition is moved up by 0.99 eV, which makes the least direct gap 5.27 eV, as in HSE06. That is also its band gap.", "The transition across r²SCAN's least direct gap, at Γ, is forbidden or nearly so: its Kane energy 2|p|²/m is under 0.01 eV. The first transition at that point whose mean Kane energy is 1 eV or more lies 0.89 eV higher.", "Direct absorption that is under 1 per μm, but can still matter in a thick piece, begins at the least direct gap of 5.27 eV.", "The polarisations' onsets lie close together: their spread, from where one reaches 1 per μm to where all do, is 0.05 eV.", "Up to 12 eV, the mean ε₂, smoothed by 0.1 eV, has peaks of 1.9 at 7.9 eV and 3.2 at 10.5 eV.", "The onsets share the error of HSE06's gap. In our tests on crystals other than halides to which it gave 4 to 6 eV, HSE06 missed 14 measured band gaps by 0.4 eV on average, nearly always too narrow, and 28 edges of absorption by as much, either way.", "The remaining notes are on the crystal's structure and ground state.", "The magnetic order is undecided, since the lowest states are too close to rank with confidence."]}, "run_times": {"this_property": ["HSE06 single point with band energies (26 atoms, 32 k-points, bands at 2 k-points, spin-polarised): 2.7 min on 16 vCPUs (Intel Xeon).", "r²SCAN single point with independent-particle optics (26 atoms, 147 k-points, 213 bands, k·p interpolation between the k-points, spin-polarised): 86 s on 16 vCPUs (Intel Xeon).", "r²SCAN single point with independent-particle optics (26 atoms, 147 k-points, 1 k-point for the optics, 73 empty bands, spin-polarised): 62 s on 16 vCPUs (Intel Xeon).", "Together these used 83 vCPU-minutes."]}}